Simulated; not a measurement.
{"series": "Selective deposition: CoCp₂ [bis(cyclopentadienyl)cobalt] on a layer of each inhibitor on methylated amorphous SiO₂ (a model of SiOCH), with 2.8 Si–CH₃ and 1.4 OH per nm²", "what_changes": "the inhibitor", "about": "These values are gathered from the members' own records, and the series may have further members that aren't given here. A pair of members is compared in the methods that have both. The methods disagree on it if two put it in opposite orders, each by more than any stated margin, and it's otherwise too close to tell if one is within that margin. Signs are counted likewise. A percentage is null where the mean size is within the margin. Agreement between methods doesn't show that they're right.", "quantities": [{"quantity": "the whole precursor's adsorption energy on the full layer, in eV", "methods_and_checks": ["Plane-wave PAW DFT on slabs in the DFT code. Learned potentials proposed the structures, r²SCAN+rVV10 converged them, and any other method is a single point on those. Energies have no zero-point terms. Each member has the fastest of its searched reactions, by transition-state theory at 250 °C and 10 Pa, so the sort can change along the series. A product can fall back until its by-product leaves, or until a further step uses it up, which is assumed to take a second. An H atom that splits off an arriving molecule on a metal is assumed not to return. The layer is one packing in a small periodic cell, on an ideal slab, and a missing molecule repeats in every cell. A real layer has a range of gaps, and boundaries and dirt, and can spread aside to make room. A co-reactant can also change it, as by hydrolysing a silane's remaining ligands. So these numbers don't say whether a real film grows. No barrier in a layer has been checked against a measurement. Forty cases on layers were searched again, from another seed and with twice the effort. In r²SCAN+rVV10, 76 bound states moved by 0.06 eV on average (5% of the binding), and three were lower by 0.2 to 0.9 eV. 126 reactions' tops moved by 0.15 eV (13% of their mean distance from the gas's level): 12 were lower by 0.2 to 1.3 eV, and 14 higher by 0.2 to 1.0. So the fastest rate at 250 °C moved over a hundredfold on 17 of 75 faces. Both searches share their potentials and their rules for sites, and can miss the same path. These are calculated steps on ideal slabs, and no forecast of whether or where a film grows, even where the methods agree. A rule that we built on such steps called 22 of 50 published cases of selective deposition rightly (44%), where always saying “no selectivity” gets 25."], "members": [{"member": "SiMe₂(NMe₂)₂ [bis(dimethylamino)dimethylsilane]", "r²SCAN+rVV10": -0.61, "rev-vdW-DF2": -0.57, "optB88-vdW": -0.81, "HSE06-D3(BJ)": -0.68}, {"member": "SiMe₃(NMe₂) [(dimethylamino)trimethylsilane]", "r²SCAN+rVV10": -0.59, "rev-vdW-DF2": -0.55, "optB88-vdW": -0.78, "HSE06-D3(BJ)": -0.67}]}, {"quantity": "the energy of the fastest reaction's top on the full layer, from the reactants, in eV", "methods_and_checks": ["Plane-wave PAW DFT on slabs in the DFT code. Learned potentials proposed the structures, r²SCAN+rVV10 converged them, and any other method is a single point on those. Energies have no zero-point terms. Each member has the fastest of its searched reactions, by transition-state theory at 250 °C and 10 Pa, so the sort can change along the series. A product can fall back until its by-product leaves, or until a further step uses it up, which is assumed to take a second. An H atom that splits off an arriving molecule on a metal is assumed not to return. The layer is one packing in a small periodic cell, on an ideal slab, and a missing molecule repeats in every cell. A real layer has a range of gaps, and boundaries and dirt, and can spread aside to make room. A co-reactant can also change it, as by hydrolysing a silane's remaining ligands. So these numbers don't say whether a real film grows. No barrier in a layer has been checked against a measurement. Forty cases on layers were searched again, from another seed and with twice the effort. In r²SCAN+rVV10, 76 bound states moved by 0.06 eV on average (5% of the binding), and three were lower by 0.2 to 0.9 eV. 126 reactions' tops moved by 0.15 eV (13% of their mean distance from the gas's level): 12 were lower by 0.2 to 1.3 eV, and 14 higher by 0.2 to 1.0. So the fastest rate at 250 °C moved over a hundredfold on 17 of 75 faces. Both searches share their potentials and their rules for sites, and can miss the same path. These are calculated steps on ideal slabs, and no forecast of whether or where a film grows, even where the methods agree. A rule that we built on such steps called 22 of 50 published cases of selective deposition rightly (44%), where always saying “no selectivity” gets 25."], "members": [{"member": "SiMe₂(NMe₂)₂ [bis(dimethylamino)dimethylsilane]", "note": "O–H* + CoCp₂ → O–Co(C₅H₅)* + CpH. Its top is a constrained structure, and no saddle.", "r²SCAN+rVV10": 1.16, "rev-vdW-DF2": 1.21, "optB88-vdW": 0.83, "HSE06-D3(BJ)": 1.13}, {"member": "SiMe₃(NMe₂) [(dimethylamino)trimethylsilane]", "note": "O–H* + CoCp₂ → O–Co(C₅H₅)* + CpH.", "r²SCAN+rVV10": 1.05, "rev-vdW-DF2": 1.16, "optB88-vdW": 0.79, "HSE06-D3(BJ)": 1.05}]}]}